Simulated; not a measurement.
{"formula": "Lu2ZnO4", "space_group": "C2/m", "property": "lattice thermal conductivity", "of": {"temperature_K": 300}, "method": {"name": "the phonons' Boltzmann equation with three-phonon, four-phonon and isotope scattering, and wave-like tunnelling between branches, on forces from r²SCAN", "program": "The DFT code, phono3py 4.13 and FourPhonon 1.3, with our own scripts for the force constants", "known_error": "In our test of r²SCAN near 300 K on 44 crystals that are bonded in three dimensions, it lay typically 13% above single crystals' measured values and 50% above polycrystals', and one in ten was off by a factor of 2."}, "notes": ["The crystal is taken as perfectly ordered, and any mixing of its elements on one kind of site, as in a solid solution, would usually lower the conductivity, and greatly if their masses differ widely.", "The conductivity is a mean over directions, for the perfect lattice as it is at 0 K, whether or not that survives to this temperature.", "The force constants were fitted to the forces in 100 randomly displaced supercells, with Born charges found by perturbation theory with r²SCAN.", "The strongest bonds set the cubic forces' share, which says little of a loosely held atom.", "The carriers' medians are weighted by the heat that each mode carries, and that of the free path needn't be the product of the other two. These medians follow whichever modes still carry the heat, so more scattering can raise them.", "Branches are counted from the lowest at each wavevector.", "The phonons' mesh has 450 wavevectors, and a listed mode's share of the heat is that of all its equivalent wavevectors together. The modes nearest Γ also stand for the longer waves that the mesh misses, so their shares, and those of the lowest frequencies, depend on the mesh. The four-phonon rates are sampled at random, so the lifetime and share of a mode that is scattered mostly that way can be far off.", "Tunnelling between branches is in the conductivity, and is left out of the shares of the heat and of the medians.", "The grains' walls are taken to scatter every phonon. The values by axis within one grain have the bulk crystal's tunnelling.", "An element's sites are numbered in the order in which the structure lists them.", "Wavevectors q are in the reciprocal axes of the conventional cell.", "The remaining notes are on the crystal's structure and ground state.", "The gap in r²SCAN is typically 20 to 30% too narrow, by our tests."], "caution": "The crystal's structure or ground state is in some doubt; see the notes after the results.", "values": {"conductivity_W_per_m_K": 3.4, "conductivity_by_axis_W_per_m_K": {"a": 3.6, "b": 3.2, "c": 3.7}, "principal_conductivities_W_per_m_K": [3.0, 3.2, 3.8], "isotopically_pure_conductivity_W_per_m_K": 3.4, "conductivity_in_100_nm_grains_W_per_m_K": 2.3, "conductivity_by_axis_within_one_100_nm_grain_W_per_m_K": {"a": 2.4, "b": 2.3, "c": 2.4}, "frequency_below_which_heat_is_carried_in_100_nm_grains_cm-1": {"50%": 62, "90%": 300}, "percent_of_heat_by_the_lowest_three_branches_in_100_nm_grains": 54, "lattice_thermal_diffusivity_mm2_per_s": 1.3, "isochoric_heat_capacity_MJ_per_m3_K": 2.53, "heat_carriers": {"median_free_path_nm": 35, "median_speed_km_per_s": 2.7, "median_lifetime_ps": 12, "percent_of_heat_capacity_that_carries_half_the_heat": 0.39}, "frequency_below_which_heat_is_carried_cm-1": {"50%": 43, "90%": 171}, "percent_of_heat_by_frequency_cm-1": {"0 to 50": 58, "50 to 100": 18, "100 to 150": 12, "150 to 200": 3, "200 to 250": 1, "250 to 300": 1, "300 to 350": 2, "over 350": 5}, "percent_of_heat_by_branch": {"1": 16, "2": 43, "3": 11, "4": 3, "5": 2, "6": 1, "7 to 42": 23}, "modes_that_carry_the_most_heat": [{"branch": 2, "at": "q = (0, 0, 1/5)", "equivalent_wavevectors": 2, "frequency_cm-1": 25, "speed_km_per_s": 3.0, "lifetime_ps": 120, "percent_of_heat": 7.2}, {"branch": 2, "at": "q = (0, 1/15, 0)", "equivalent_wavevectors": 2, "frequency_cm-1": 20, "speed_km_per_s": 3.1, "lifetime_ps": 120, "percent_of_heat": 5.5}, {"branch": 2, "at": "q = (1/3, 0, −1/5)", "equivalent_wavevectors": 2, "frequency_cm-1": 28, "speed_km_per_s": 3.0, "lifetime_ps": 79, "percent_of_heat": 5.0}, {"branch": 2, "at": "q = (1/3, 0, 0)", "equivalent_wavevectors": 2, "frequency_cm-1": 32, "speed_km_per_s": 3.1, "lifetime_ps": 77, "percent_of_heat": 4.9}, {"branch": 2, "at": "q = (0, 1/15, 1/5)", "equivalent_wavevectors": 4, "frequency_cm-1": 32, "speed_km_per_s": 2.9, "lifetime_ps": 47, "percent_of_heat": 4.2}, {"branch": 2, "at": "q = (1/3, 1/15, 0)", "equivalent_wavevectors": 4, "frequency_cm-1": 36, "speed_km_per_s": 3.1, "lifetime_ps": 31, "percent_of_heat": 3.2}, {"branch": 3, "at": "q = (0, 1/15, 0)", "equivalent_wavevectors": 2, "frequency_cm-1": 32, "speed_km_per_s": 4.8, "lifetime_ps": 28, "percent_of_heat": 3.1}, {"branch": 1, "at": "q = (1/3, 0, −1/5)", "equivalent_wavevectors": 2, "frequency_cm-1": 23, "speed_km_per_s": 2.4, "lifetime_ps": 62, "percent_of_heat": 2.5}], "heat_capacity_weighted_anharmonic_linewidth_percent_of_frequency": 3.8, "cubic_forces_at_classical_thermal_displacements_percent_of_harmonic": 15, "four_phonon_percent_of_heat_carrying_phonons_scattering": 22, "tunnelling_percent_of_conductivity": 13}, "structure": {"cell": {"a": 13.191, "b": 3.449, "c": 9.628, "beta": 121.97}, "sites": [["Lu", "4i", 0.1124, 0, 0.4523], ["Lu", "4i", 0.3426, 0, 0.1866], ["Zn", "4i", 0.3508, 0, 0.7909], ["O", "4i", 0.0823, 0, 0.654], ["O", "4i", 0.2536, 0, 0.3692], ["O", "4i", 0.3001, 0, 0.9357], ["O", "4i", 0.4573, 0, 0.721]], "relaxed_in": "r²SCAN", "starting_structure": "a guess, made by putting other elements into a structure that a learned potential had relaxed, and scaling its cell"}, "ground_state": {"method": "r²SCAN", "program": "dft", "energy_above_hull_meV_per_atom": 79, "magnetic_order": "none"}, "notes_on_the_results": {"notes": ["The direction of the lowest principal value lies 23° from the normal to b and c.", "The conductivity would be 36% higher without four-phonon scattering, and unchanged in the relaxation-time approximation.", "Our own correction for the longest sound waves, which phono3py's mesh samples poorly, gives 17% of the conductivity.", "Tunnelling isn't calculated again for the mean values without four-phonon scattering, with one isotope of each element and in grains, but is held at 0.42 W/(m K).", "By the fitted force constants, the lowest optical mode at Γ is 58 cm⁻¹, moving the atoms mostly along b, with 50% of its kinetic energy on Zn and 46% on Lu (27% on Lu1 and 18% on Lu2); and the lowest mode of the waves that double the cell, at q = (0, 0, 1/2), is 40 cm⁻¹, moving the atoms mostly along b, with 76% of its kinetic energy on Lu (51% on Lu1 and 25% on Lu2), 13% on Zn and 11% on O. Under 40 cm⁻¹ the fit can be off by tens of cm⁻¹, and can hide a weak instability.", "A separate calculation of its harmonic spectrum, by frozen waves, found no imaginary mode at its own wavevectors.", "The remaining notes are on the crystal's structure and ground state.", "The crystal's relaxation moved far from the starting structure."]}, "run_times": {"this_property": ["Drawing of randomly displaced supercells: 2 s on 4 vCPUs (Intel Xeon).", "r²SCAN single point, 76 runs: from 11 s (70 atoms, 4 k-points) to 32 s (70 atoms, 8 k-points) on 16 vCPUs (AMD EPYC), summing to 21 min.", "r²SCAN single point, 28 runs: from 21 s to 32 s (both of those: 42 atoms, 2×2×2 k-mesh) on 4 vCPUs (AMD EPYC), summing to 12 min.", "r²SCAN DFPT permittivity and Born charges with their ground state (14 atoms, 54 k-points, further k-points of its own for the field's response): 22 s on 16 vCPUs (AMD EPYC).", "phono3py and FourPhonon, phonon Boltzmann transport with three-phonon scattering and randomly sampled four-phonon processes, after a fit of force constants to given forces (14 atoms, 450 three-phonon q-points): 3.7 min on 16 vCPUs (Intel Xeon).", "Together these used 7.5 vCPU-hours."]}}